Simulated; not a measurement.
{"formula": "CaTi4(AsO4)6", "space_group": "R-3", "property": "orbital make-up of the electronic states", "method": {"name": "r²SCAN, with Löwdin's projections of the states", "program": "our DFT code", "known_error": "In our tests on 61 crystals, our DFT code and VASP agreed within 0.05 eV on a centre and 1 point on a share nine times in ten, but another choice of orbitals often changes a share by 10 to 60% of itself, and typically moves a centre by 0.1 eV, or by 0.3 for an early metal's d and 0.7 for a metal's p."}, "notes": ["Our DFT code projects the states on free atoms' orbitals, made orthogonal by Löwdin's method, and our own script averages over energy, so counts and shares are approximate.", "A shell's centre is the mean energy of the middle 80% of its filled states, over all its element's atoms, and its marks are the means around their 10% and 90% points. Its count includes its share of the bonds, so a formally empty shell has one too.", "What a shell has below the lowest energy that is counted, as in the 2s bands of N, O and F, is left out, so its count can be short.", "Energies are from the valence-band top, and states are counted down to −12 eV, or −17 for As 4s. A shell may have gaps between its marks, so its centre is a mean and needn't be a level. Weight in a distant band can pull a mark far out, and the centre too.", "The shares of the highest filled and the lowest empty state are means over any states that are degenerate with them. Those within 0.3 eV can differ, since a flatter band nearby can outweigh that state.", "The rest of the states lies in shells that aren't named, such as most elements' outer s, or in no orbital, as between the atoms. Most metals' empty p shells aren't projected on, so their neighbours' counts and shares take in part of that weight.", "The empty d shell of Ca is projected on for the shares, and not for the counts.", "The d shell of Ca is wide enough to take in part of the neighbours' states, so its weight in the filled states can be too high.", "The remaining notes are on the crystal's structure and ground state.", "In a wide-gap oxide of Ti, V, Nb, Ta, Mo or W, the gap in r²SCAN is typically 0 to 15% below the measured edge of absorption, by our tests."], "values": {"filled_shells": {"Ti 3d": {"electrons_per_atom": 1.9, "centre_eV": -3.2, "lower_mark_eV": -6.2, "upper_mark_eV": -1.2}, "As 4s": {"electrons_per_atom": 0.5, "centre_eV": -8.26, "lower_mark_eV": -8.5, "upper_mark_eV": -7.4}, "As 4p": {"electrons_per_atom": 1.1, "centre_eV": -4.55, "lower_mark_eV": -5.4, "upper_mark_eV": -2.1}, "O 2p": {"electrons_per_atom": 4.9, "centre_eV": -2.16, "lower_mark_eV": -5.6, "upper_mark_eV": -0.3}}, "shares_within_0.3_eV_of_the_valence_band_top_percent": {"O 2p": 97, "Ti 3d": 1, "the rest": 1}, "shares_within_0.3_eV_of_the_conduction_band_bottom_percent": {"Ti 3d": 78, "O 2p": 12, "As 4s": 3, "As 4p": 3, "the rest": 4}, "shares_of_the_highest_filled_state_percent": {"O 2p": 97, "Ti 3d": 1, "the rest": 1}, "shares_of_the_lowest_empty_state_percent": {"Ti 3d": 77, "O 2p": 11, "As 4s": 6, "As 4p": 2, "the rest": 5}}, "structure": {"cell": {"a": 8.62, "c": 22.641}, "sites": [["Ca", "3a", 0, 0, 0], ["Ti", "6c", 0, 0, 0.1452], ["Ti", "6c", 0, 0, 0.3578], ["As", "18f", 0.0049, 0.2836, 0.7474], ["O", "18f", -0.0027, 0.185, 0.8125], ["O", "18f", 0.0214, 0.1827, 0.0841], ["O", "18f", 0.0854, 0.2163, 0.4025], ["O", "18f", 0.09, 0.2122, 0.6943]], "relaxed_in": "r²SCAN", "starting_structure": "a guess, made by putting other elements into another crystal's structure, and relaxing or resizing it with learned potentials"}, "ground_state": {"method": "r²SCAN", "program": "our DFT code", "energy_above_hull_meV_per_atom": 0, "magnetic_order": "none"}, "run_times": {"this_property": ["Our DFT code, r²SCAN single point with density of states, 2 runs (35 atoms, 4×4×4 k-mesh, 8×8×8 k-mesh for the density of states): 54 to 64 s each on 16 vCPUs (AMD EPYC).", "Of these, the runs added for the analysis of the shells (methods run: r²SCAN) used 17 vCPU-minutes.", "Of these, the runs added for the analysis of the band edges (methods run: r²SCAN) used 14 vCPU-minutes.", "A calculation may also rest on runs that weren't added for it."]}}